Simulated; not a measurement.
{"reaction": "WO2Cl2 + SiH3N(CH3)2 → WO2(N(CH3)2)Cl + SiH3Cl", "what": "Exchange of ligands in the gas: Cl on W changes places with N(CH3)2 on the Si of SiH3N(CH3)2.", "about": "One reaction of two uncharged molecules in the gas. The first is a precursor for atomic layer or chemical vapour deposition, a fragment of one or the product of its earlier exchanges, and the other a co-reactant, etchant, by-product or radical that it may meet. Such reactions run where doses overlap, and are only analogues of those on a surface. The reaction was listed by rule, so the same pair may react faster in another way, and its molecules may never have been made. Each is taken as a monomer, though some, such as BH3 and many of Al's, dimerise. Formulas show which atoms are joined, and no multiple bonds.", "method": {"program": "PySCF 2.15.1, in Gaussian basis sets with density fitting. Elements beyond Kr have scalar-relativistic core potentials, and lighter ones no relativity.", "search": "The learned potential OrbMol-v2 searched each molecule's shapes, conformers and spins. It sought the path from random guesses with the bonds half made, and by drawing the free molecules together, and followed each saddle down on both sides. Isomers of one complex are taken to interconvert freely.", "structures": "The lowest few forms of each molecule and the lowest path's saddles were relaxed in ωB97X-D3(BJ), in def2-TZVP with def2-SVP on C and H. So were that path's intermediates, and the reactants' complex and the deepest one where the potential binds them by over 34 kJ/mol, in one whole spin. That functional also gave the harmonic vibrations (by finite differences), the dipoles, the Mayer bond orders and the Hirshfeld charges, whose free atoms are spherical, spin-restricted Hartree–Fock ones.", "energies": "Single points on those structures in def2-TZVPD, with no counterpoise correction. ωB97M-V is the main method, and each molecule has the spin that is lowest in it. Open shells are unrestricted, and so is a singlet saddle, pair's complex or molecule with a partly filled d shell, where ωB97X-D3(BJ) finds that lower. Those states were tested for stability only in that functional, from which the others start. The d⁰ molecules of Cr, Ru and Os were tested too, unless a doubt says otherwise, but are taken as open shells only where all four functionals prefer that by 8 kJ/mol or more, since exact exchange favours it. Other singlet molecules are restricted and untested. r²SCAN has no exact exchange, and usually puts barriers too low. Spin–orbit coupling is left out, but for the levels of free O, OH and halogen atoms, which are from separate first-order PBE0 runs in our DFT code.", "CCSD(T)": "On restricted Hartree–Fock orbitals with a frozen core, in def2-TZVPP, plus MP2's change on going to def2-QZVPP. It isn't extrapolated to a complete basis. Transition metals' outer s and p shells, and the d shells of Ga to Br and In to I, are correlated in these valence bases with no counterpoise correction, which overbinds their saddles and complexes (by up to 26 kJ/mol, or 39%, in a few tests in MP2).", "thermal_terms": "Ideal gases at 1 bar, of rigid rotors with unscaled harmonic vibrations, each in one conformer. The entropy of modes under about 100 cm⁻¹ is damped by Grimme's formula. All the methods share these terms.", "rates": "Transition-state theory from the free reactants over each saddle, with Eckart's tunnelling. That is in series with their meeting, as hard spheres 5 Å across, and with the products' parting, by detailed balance with such a meeting (or for a single product, with its falling apart at kT/h). They're forward rates, in the limit of high pressure, with any complex in a steady state. An error of 10 kJ/mol changes one eightfold at 300 °C. The shared entropies' error can be tenfold too, and isn't in the spread."}, "known_errors": ["Against measurements on small molecules, ωB97M-V missed three of our five marks. Its reaction enthalpies are off by 7 kJ/mol on average (8%) in 27 cases with no transition metal, which passed, and by 20 (24%) in 14 with one, which missed. Its 16 rates of abstraction are off threefold on average, which passed. Its 12 other rates are off twentyfold, and their changes between like cases by 106%, which missed. The worst are its only two of transition metals: Ti(NMe2)4 with NH3 is ten million times too slow, for no known reason, and Fe(CO)4 with H2, which changes spin, 20,000 times too fast. Its 20 activation energies are off by 7 kJ/mol (42%), which missed. In that order CCSD(T), which lacks that Ti case, is off by 6%, 16%, elevenfold, eightfold and 21%. Four more cases have no calculated rate. Nearly all the rates are of silanes and germanes, and none is of Mo, W, Ru, Rh or Ir, nor of an exchange between centres, a silylation, an addition to an oxo or a transfer of O.", "In 47 random cases with a rate, most of them small, a separate search from other random starts gave one over ten times higher in 1 (2%), by 300,000 times, and over ten times lower in 2.", "DFT refines only the potential's lowest saddle for a stage, unless that fails. "], "molecules": {"WO2Cl2": {"spin": "singlet", "reacting_bonds": ["W–Cl 2.25 Å, order 1.09"], "charges_e": ["W +0.78"], "dipole_D": 1.84, "symmetry_number": 2}, "SiH3N(CH3)2": {"spin": "singlet", "reacting_bonds": ["Si–N 1.72 Å, order 1.11"], "charges_e": ["Si +0.34"], "dipole_D": 1.06, "symmetry_number": 1}, "WO2(N(CH3)2)Cl": {"spin": "singlet", "reacting_bonds": ["W–N 1.91 Å, order 1.19"], "charges_e": ["W +0.77"], "dipole_D": 5.06, "symmetry_number": 1}, "SiH3Cl": {"spin": "singlet", "reacting_bonds": ["Si–Cl 2.05 Å, order 1.13"], "charges_e": ["Si +0.34"], "dipole_D": 1.34, "symmetry_number": 3}}, "reaction_enthalpy_at_298_K_kJ_mol": {"ωB97M-V": -32.6, "PW6B95-D3(BJ)": -32.6, "PBE0-D3(BJ)": -34.0, "r²SCAN-D4": -32.2, "CCSD(T)": -36.7, "range": "4.5 kJ/mol, 13% of their mean size", "signs": "agree"}, "of_which_zero_point_kJ_mol": 0.2, "reaction_entropy_at_298_K_J_mol_K": -10.7, "ωB97M-V_reaction_free_energy_at_1_bar_kJ_mol": {"100 °C": -28.3, "200 °C": -26.9, "300 °C": -25.4, "400 °C": -23.9}, "paths": [{"whole_spin": "singlet", "tries": 128, "path": "The lowest found. A lower one may exist.", "stages": [{"imaginary_mode_cm-1": "78i", "enthalpy_over_the_free_reactants_at_298_K_kJ_mol": {"ωB97M-V": 8.1, "PW6B95-D3(BJ)": 8.3, "PBE0-D3(BJ)": 7.2, "r²SCAN-D4": 10.5, "CCSD(T)": 3.6, "range": "6.9 kJ/mol, of values near zero", "signs": "agree"}, "of_which_zero_point_kJ_mol": 6.8, "entropy_at_298_K_J_mol_K": -198.2, "parting": ["W–Cl 2.75 Å, order 0.30", "Si–N 2.32 Å, order 0.32"], "forming": ["W–N 2.02 Å, order 0.80", "Si–Cl 2.14 Å, order 0.89"], "charge_on_the_first_reactants_atoms_e": -0.1, "structure_Å": "W 0.00 0.00 0.00; Cl -1.66 1.58 0.04; Cl -2.20 -1.52 -0.68; O 1.38 0.99 -0.10; O 0.16 -0.85 1.45; C 1.89 -1.80 -1.41; H 2.62 -1.00 -1.59; H 2.09 -2.23 -0.42; H 2.02 -2.59 -2.17; N 0.52 -1.29 -1.47; C 0.25 -0.62 -2.75; H 0.27 -1.36 -3.57; H -0.75 -0.16 -2.74; H 1.00 0.16 -2.96; Si -0.88 -3.12 -1.20; H -1.93 -4.18 -1.05; H 0.11 -3.43 -0.16; H -0.51 -3.24 -2.63"}], "lowest_complexes_found": [{"what": "the reactants' complex", "enthalpy_over_the_free_reactants_at_298_K_kJ_mol": {"ωB97M-V": -75.7, "PW6B95-D3(BJ)": -71.6, "PBE0-D3(BJ)": -69.6, "r²SCAN-D4": -67.3, "range": "8.4 kJ/mol, 12% of their mean size", "signs": "agree"}, "entropy_at_298_K_J_mol_K": -198.0, "parting": ["W–Cl 2.36 Å, order 0.88", "Si–N 1.81 Å, order 0.82"], "forming": ["W–N 2.28 Å, order 0.46", "Si–Cl 3.11 Å, order 0.06"], "charge_on_the_first_reactants_atoms_e": -0.25}]}], "rates": {"°C": [100, 200, 300, 400], "log10_rate_constant_cm3_per_molecule_and_s": {"ωB97M-V": [-17.9, -17.5, -17.3, -17.0], "PW6B95-D3(BJ)": [-18.0, -17.6, -17.3, -17.0], "PBE0-D3(BJ)": [-17.8, -17.5, -17.2, -17.0], "r²SCAN-D4": [-18.3, -17.8, -17.5, -17.2], "CCSD(T)": [-17.3, -17.0, -16.8, -16.7], "range": [1.0, 0.8, 0.7, 0.5]}, "ωB97M-V_log10_chance_per_collision": [-8.4, -8.1, -7.8, -7.6], "ωB97M-V_limited_at_300_°C_by": "a saddle", "ωB97M-V_tunnelling_factor_at_the_highest_saddle": [1.0, 1.0, 1.0, 1.0]}, "run_times": ["search over shapes, conformers and spins, with the learned potential OrbMol-v2, 4 runs (5 to 13 atoms): 12 to 46 s each on 4 vCPUs (AMD EPYC, Intel Xeon).", "ωB97X-D3(BJ) relaxations and vibrations, and single points in four functionals, in PySCF, 2 runs (5 to 13 atoms): 180 to 574 s each on 8 vCPUs (AMD EPYC, Intel Xeon).", "ωB97X-D3(BJ) relaxations and vibrations, and single points in four functionals, in PySCF, 2 runs (5 to 13 atoms): 37 to 245 s each on 4 vCPUs (AMD EPYC).", "search for a reaction's path, with the learned potential OrbMol-v2, 2 runs (18 atoms): 570 to 643 s each on 16 vCPUs (AMD EPYC).", "ωB97X-D3(BJ) saddle search and vibrations, and single points in four functionals, in PySCF (18 atoms): 1,494 s on 16 vCPUs (Intel Xeon).", "ωB97X-D3(BJ) relaxation of a complex, its vibrations, and single points in four functionals, in PySCF (18 atoms): 1,545 s on 16 vCPUs (AMD EPYC).", "CCSD(T) in a triple-zeta basis, and MP2 in that and a quadruple-zeta one, in PySCF (18 atoms): 5,172 s on 32 vCPUs (Intel Xeon).", "CCSD(T) in a triple-zeta basis, and MP2 in that and a quadruple-zeta one, in PySCF, 2 runs (5 to 13 atoms): 248 to 349 s each on 8 vCPUs (AMD EPYC).", "CCSD(T) in a triple-zeta basis, and MP2 in that and a quadruple-zeta one, in PySCF (13 atoms): 2,384 s on 16 vCPUs (AMD EPYC).", "CCSD(T) in a triple-zeta basis, and MP2 in that and a quadruple-zeta one, in PySCF (5 atoms): 24 s on 4 vCPUs (AMD EPYC)."]}